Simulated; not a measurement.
{"formula": "La2AuAl6Ge4", "space_group": "R-3m", "property": "orbital make-up of the electronic states", "method": {"name": "r²SCAN, with Löwdin's projections of the states", "program": "our DFT code", "known_error": "In our tests on 61 crystals, our DFT code and VASP agreed within 0.05 eV on a centre and 1 point on a share nine times in ten, but another choice of orbitals often changes a share by 10 to 60% of itself, and typically moves a centre by 0.1 eV, or by 0.3 for an early metal's d and 0.7 for a metal's p."}, "notes": ["Our DFT code projects the states on free atoms' orbitals, made orthogonal by Löwdin's method, and our own script averages over energy, so counts and shares are approximate.", "A shell's centre is the mean energy of the middle 80% of its filled states, over all its element's atoms, and its marks are the means around their 10% and 90% points. Its count includes its share of the bonds, so a formally empty shell has one too.", "Energies are from the Fermi level, and states are counted down to −12 eV, or −17 for La 5d, Al 3p, Ge 4s and Ge 4p. A shell may have gaps between its marks, so its centre is a mean and needn't be a level. Weight in a distant band can pull a mark far out, and the centre too.", "Densities of states are of both spins, and are converged to about 5%, except beside narrow peaks and in dips. Those at the Fermi level are averaged over about 0.1 eV, so beside a steep edge they take in its tail.", "The rest of the states lies in shells that aren't named, such as most elements' outer s, or in no orbital, as between the atoms. Most metals' empty p shells aren't projected on, so their neighbours' counts and shares take in part of that weight.", "The d shell of La is wide enough to take in part of the neighbours' states, so its weight in the filled states and at the Fermi level can be too high.", "The f shell of La is empty in the free atom, so its count is mixed in from other states, and its weight in the filled states and at the Fermi level depends much on the projection.", "These states are calculated without spin–orbit coupling, which would split Au 5d."], "structure": {"cell": {"a": 4.259, "c": 53.244}, "sites": [["La", "6c", 0, 0, 0.4329], ["Au", "3a", 0, 0, 0], ["Al", "6c", 0, 0, 0.0485], ["Al", "6c", 0, 0, 0.1845], ["Al", "6c", 0, 0, 0.3188], ["Ge", "6c", 0, 0, 0.1362], ["Ge", "6c", 0, 0, 0.2693]], "relaxed_in": "r²SCAN", "starting_structure": "a guess, made by putting other elements into another crystal's structure, and relaxing or resizing it with learned potentials"}, "values": {"filled_shells": {"La 5d": {"electrons_per_atom": 2.1, "centre_eV": -2.85, "lower_mark_eV": -7.8, "upper_mark_eV": -0.5}, "La 4f": {"electrons_per_atom": 0.2, "centre_eV": -2.0, "lower_mark_eV": -5.3, "upper_mark_eV": -0.3}, "Au 5d": {"electrons_per_atom": 9.5, "centre_eV": -6.82, "lower_mark_eV": -7.6, "upper_mark_eV": -5.4}, "Al 3p": {"electrons_per_atom": 2.0, "centre_eV": -4.54, "lower_mark_eV": -9.8, "upper_mark_eV": -1.4}, "Ge 4s": {"electrons_per_atom": 1.3, "centre_eV": -9.22, "lower_mark_eV": -10.9, "upper_mark_eV": -4.8}, "Ge 4p": {"electrons_per_atom": 3.1, "centre_eV": -3.28, "lower_mark_eV": -6.0, "upper_mark_eV": -1.4}}, "states_at_the_fermi_level_per_eV_per_atom": 0.25, "mean_states_per_eV_per_atom_in_ranges_from_the_fermi_level": {"−1.5 to 0 eV": 0.22, "−0.3 to 0 eV": 0.23, "0 to 0.3 eV": 0.29, "0 to 1.5 eV": 0.53}, "shares_at_the_fermi_level_percent": {"La 5d": 39, "Al 3p": 21, "Ge 4p": 16, "La 4f": 5, "Ge 4s": 3, "Au 5d": 1, "the rest": 16}, "states_at_the_fermi_level_per_eV_per_atom_of_its_element": {"La 5d": 0.63, "La 4f": 0.084, "Au 5d": 0.023, "Al 3p": 0.11, "Ge 4s": 0.023, "Ge 4p": 0.13}}, "ground_state": {"method": "r²SCAN", "program": "our DFT code", "energy_above_hull_meV_per_atom": 0, "magnetic_order": "none"}, "notes_on_the_results": {"notes": ["Within 1.5 eV of the Fermi level the density of states, per eV and atom and averaged over about 0.1 eV, is highest (0.89) at the upper end of that range. Within 1.5 eV of the Fermi level it is lowest (0.17) at −0.75 eV."]}, "run_times": {"this_property": ["Our DFT code, r²SCAN single point with density of states (13 atoms, 10×10×10 k-mesh, 18×18×18 k-mesh for the density of states): 70 s on 16 vCPUs (AMD EPYC)."]}}